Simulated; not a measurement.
{"series": "Adsorption of iPrOH on β-Si₃N₄(0001)", "what_changes": "how the surface is ended", "about": "These values are gathered from the members' own records, and the series may have further members that aren't given here. A pair of members is compared in the methods that have both. The methods disagree on it if two put it in opposite orders, each by more than any stated margin, and it's otherwise too close to tell if one is within that margin. Signs are counted likewise. A percentage is null where the mean size is within the margin. Agreement between methods doesn't show that they're right.", "quantities": [{"quantity": "adsorption energy, in eV", "methods_and_checks": ["Plane-wave PAW DFT, with one adsorbate in a periodic slab's cell. A learned potential proposed the poses, r²SCAN+rVV10 relaxed the best, and the other functionals took its lowest structure, which they relaxed again on metals and left as it was elsewhere, so another form may be lower in them. Each value is for the lowest structure found in which the adsorbate stays whole, counted from the clean slab and the free adsorbate, and is negative for binding. A member that reacted in every start, or in effect in its lowest structure, is missing. Reactions weren't searched for and no barrier was calculated, so a member with no remark on a lower product may be only metastable too. Members can also differ in their cell, as each one's coverage shows, and unlike surfaces in their slab's thickness and in how fully they're ended."], "members": [{"member": "bare β-Si₃N₄(0001)", "note": "0.7 per nm²; H partly bonded to the surface's Si at 1.90 Å, hydrogen-bonded; counted from a metastable form of the clean slab; the search also met a lower product of a reaction, at -4.01 eV in r²SCAN+rVV10; its class is unchecked against measurements", "r²SCAN+rVV10": -0.82, "rev-vdW-DF2": -0.69, "RPBE-D3": -0.64, "HSE06-D3": -0.88, "ωB97M-V": -0.82}, {"member": "β-Si₃N₄(0001) with 6.0 F and 6.0 NH per nm²", "note": "0.7 per nm²; hydrogen-bonded; its class is unchecked against measurements", "r²SCAN+rVV10": -0.63, "rev-vdW-DF2": -0.54, "RPBE-D3": -0.54, "HSE06-D3": -0.6, "ωB97M-V": -0.63}, {"member": "β-Si₃N₄(0001) with 6.0 NH₂ and 6.0 NH per nm²", "note": "0.7 per nm²; hydrogen-bonded; its class is unchecked against measurements", "r²SCAN+rVV10": -0.59, "rev-vdW-DF2": -0.54, "RPBE-D3": -0.6, "HSE06-D3": -0.58, "ωB97M-V": -0.57}, {"member": "β-Si₃N₄(0001) with 6.0 OH and 6.0 NH per nm²", "note": "0.7 per nm²; hydrogen-bonded; counted from a metastable form of the clean slab; its class is unchecked against measurements", "r²SCAN+rVV10": -0.85, "rev-vdW-DF2": -0.79, "RPBE-D3": -0.71, "HSE06-D3": -0.82, "ωB97M-V": -0.83}], "agreement": {"margin": 0.05, "all methods": {"on_each_member's_sign": {"agree": 4, "disagree": 0}, "on_each_pair's_order": {"agree": 3, "disagree": 2, "too_close_to_tell": 1}}, "rev-vdW-DF2 against r²SCAN+rVV10": {"on_each_member's_sign": {"agree": 4, "disagree": 0}, "on_each_pair's_order": {"agree": 4, "disagree": 0, "too_close_to_tell": 2}, "mean_difference": 0.0825, "mean_absolute_difference_as_percent_of_the_mean_size": 11.4, "mean_absolute_difference_in_changes_between_members_as_percent_of_their_mean_size": 27.8}, "RPBE-D3 against r²SCAN+rVV10": {"on_each_member's_sign": {"agree": 4, "disagree": 0}, "on_each_pair's_order": {"agree": 3, "disagree": 0, "too_close_to_tell": 3}, "mean_difference": 0.1, "mean_absolute_difference_as_percent_of_the_mean_size": 14.5, "mean_absolute_difference_in_changes_between_members_as_percent_of_their_mean_size": 63.9}, "HSE06-D3 against r²SCAN+rVV10": {"on_each_member's_sign": {"agree": 4, "disagree": 0}, "on_each_pair's_order": {"agree": 4, "disagree": 0, "too_close_to_tell": 2}, "mean_difference": 0.0025, "mean_absolute_difference_as_percent_of_the_mean_size": 4.5, "mean_absolute_difference_in_changes_between_members_as_percent_of_their_mean_size": 29.9}, "ωB97M-V against r²SCAN+rVV10": {"on_each_member's_sign": {"agree": 4, "disagree": 0}, "on_each_pair's_order": {"agree": 4, "disagree": 0, "too_close_to_tell": 2}, "mean_difference": 0.01, "mean_absolute_difference_as_percent_of_the_mean_size": 1.4, "mean_absolute_difference_in_changes_between_members_as_percent_of_their_mean_size": 8.2}}}]}